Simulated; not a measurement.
{"formula": "BaGeB2S6", "space_group": "P1", "property": "lattice thermal conductivity", "of": {"temperature_K": 300}, "method": {"name": "the phonons' Boltzmann equation with three-phonon, four-phonon and isotope scattering, and wave-like tunnelling between branches, on forces from r²SCAN", "program": "The DFT code, phono3py 4.13 and FourPhonon 1.3, with our own scripts for the force constants", "known_error": "In our test of r²SCAN near 300 K on 44 crystals that are bonded in three dimensions, it lay typically 13% above single crystals' measured values and 50% above polycrystals', and one in ten was off by a factor of 2."}, "notes": ["The crystal is taken as perfectly ordered, and any mixing of its elements on one kind of site, as in a solid solution, would usually lower the conductivity, and greatly if their masses differ widely.", "The conductivity is a mean over directions, for the perfect lattice as it is at 0 K, whether or not that survives to this temperature.", "The force constants were fitted to the forces in 296 randomly displaced supercells, with Born charges found by perturbation theory with r²SCAN.", "The strongest bonds set the cubic forces' share, which says little of a loosely held atom.", "The carriers' medians are weighted by the heat that each mode carries, and that of the free path needn't be the product of the other two. These medians follow whichever modes still carry the heat, so more scattering can raise them.", "Branches are counted from the lowest at each wavevector.", "The phonons' mesh has 891 wavevectors, and a listed mode's share of the heat is that of all its equivalent wavevectors together. The modes nearest Γ also stand for the longer waves that the mesh misses, so their shares, and those of the lowest frequencies, depend on the mesh.", "Tunnelling between branches is in the conductivity, and is left out of the shares of the heat and of the medians.", "Wavevectors q are in the reciprocal axes of the conventional cell.", "The remaining notes are on the crystal's structure and ground state.", "The gap in r²SCAN is typically 20 to 30% too narrow, by our tests."], "structure": {"cell": {"a": 5.808, "b": 5.972, "c": 6.098, "alpha": 103.01, "beta": 98.23, "gamma": 100.74}, "sites": [["Ba", "1a", 0, 0, 0], ["Ge", "1a", 0.5357, 0.7843, 0.3986], ["B", "1a", 0.3787, 0.5214, 0.799], ["B", "1a", 0.8047, 0.3826, 0.5618], ["S", "1a", 0.108, 0.2837, 0.5994], ["S", "1a", 0.2628, 0.562, 0.0903], ["S", "1a", 0.4233, 0.8278, 0.7372], ["S", "1a", 0.6011, 0.1292, 0.3068], ["S", "1a", 0.6758, 0.4229, 0.8352], ["S", "1a", 0.8702, 0.6635, 0.451]], "relaxed_in": "r²SCAN", "starting_structure": "a guess, made by putting other elements into another crystal's structure, and relaxing or resizing it with learned potentials"}, "values": {"conductivity_W_per_m_K": 3.4, "conductivity_by_axis_W_per_m_K": {"a": 3.7, "b": 3.2, "c": 3.2}, "principal_conductivities_W_per_m_K": [3.0, 3.4, 3.8], "isotopically_pure_conductivity_W_per_m_K": 3.4, "conductivity_in_100_nm_grains_W_per_m_K": 2.0, "conductivity_by_axis_within_one_100_nm_grain_W_per_m_K": {"a": 2.3, "b": 1.9, "c": 1.8}, "frequency_below_which_heat_is_carried_in_100_nm_grains_cm-1": {"50%": 55, "90%": 230}, "percent_of_heat_by_the_lowest_three_branches_in_100_nm_grains": 64, "lattice_thermal_diffusivity_mm2_per_s": 2.0, "isochoric_heat_capacity_MJ_per_m3_K": 1.69, "heat_carriers": {"median_free_path_nm": 59, "median_speed_km_per_s": 2.6, "median_lifetime_ps": 20, "percent_of_heat_capacity_that_carries_half_the_heat": 0.48}, "frequency_below_which_heat_is_carried_cm-1": {"50%": 40, "90%": 147}, "percent_of_heat_by_frequency_cm-1": {"0 to 50": 64, "50 to 100": 20, "100 to 150": 7, "150 to 200": 3, "200 to 250": 2, "250 to 300": 3, "over 300": 2}, "percent_of_heat_by_branch": {"1": 29, "2": 23, "3": 26, "4": 4, "5": 4, "6": 3, "7 to 30": 11}, "modes_that_carry_the_most_heat": [{"branch": 3, "at": "q = (1/11, 0, 0)", "equivalent_wavevectors": 2, "frequency_cm-1": 30, "speed_km_per_s": 5.3, "lifetime_ps": 62, "percent_of_heat": 3.8}, {"branch": 3, "at": "q = (0, 0, 1/9)", "equivalent_wavevectors": 2, "frequency_cm-1": 32, "speed_km_per_s": 4.8, "lifetime_ps": 40, "percent_of_heat": 2.5}, {"branch": 3, "at": "q = (0, 1/9, 0)", "equivalent_wavevectors": 2, "frequency_cm-1": 35, "speed_km_per_s": 5.0, "lifetime_ps": 34, "percent_of_heat": 2.4}, {"branch": 3, "at": "q = (1/11, −1/9, 0)", "equivalent_wavevectors": 2, "frequency_cm-1": 35, "speed_km_per_s": 4.6, "lifetime_ps": 41, "percent_of_heat": 2.2}, {"branch": 3, "at": "q = (0, 1/9, −1/9)", "equivalent_wavevectors": 2, "frequency_cm-1": 34, "speed_km_per_s": 4.3, "lifetime_ps": 41, "percent_of_heat": 2.1}, {"branch": 1, "at": "q = (0, 0, 1/9)", "equivalent_wavevectors": 2, "frequency_cm-1": 15, "speed_km_per_s": 2.5, "lifetime_ps": 120, "percent_of_heat": 2.0}, {"branch": 1, "at": "q = (0, 1/9, −1/9)", "equivalent_wavevectors": 2, "frequency_cm-1": 20, "speed_km_per_s": 2.7, "lifetime_ps": 90, "percent_of_heat": 1.8}, {"branch": 1, "at": "q = (0, 1/9, 0)", "equivalent_wavevectors": 2, "frequency_cm-1": 13, "speed_km_per_s": 2.7, "lifetime_ps": 85, "percent_of_heat": 1.7}], "heat_capacity_weighted_anharmonic_linewidth_percent_of_frequency": 1.2, "cubic_forces_at_classical_thermal_displacements_percent_of_harmonic": 14, "four_phonon_percent_of_heat_carrying_phonons_scattering": 5, "tunnelling_percent_of_conductivity": 3}, "ground_state": {"method": "r²SCAN", "program": "dft", "energy_above_hull_meV_per_atom": 0, "magnetic_order": "none"}, "notes_on_the_results": {"notes": ["The direction of the lowest principal value lies 37° from c.", "The conductivity would be 6% higher without four-phonon scattering, and unchanged in the relaxation-time approximation.", "Our own correction for the longest sound waves, which phono3py's mesh samples poorly, gives 17% of the conductivity.", "The grains' walls are taken to scatter every phonon. The conductivity in grains includes 0.09 W/(m K) of tunnelling, which was calculated again with the walls' scattering added to the modes' widths. The values by axis within one grain include tunnelling.", "By the fitted force constants, the lowest optical mode at Γ is 74 cm⁻¹, moving the atoms mostly along b, with 64% of its kinetic energy on Ba, 21% on S and 12% on Ge; and the lowest mode of the waves that double the cell, at q = (0, 1/2, 0), is 45 cm⁻¹, with 62% of its kinetic energy on Ba and 27% on S. A mode can be low because its atoms are heavy, so these shares needn't show which atom is held most loosely.", "A separate calculation of its harmonic spectrum, by frozen waves, found no imaginary mode at its own wavevectors."]}, "run_times": {"this_property": ["Drawing of randomly displaced supercells: 2 s on 4 vCPUs (Intel Xeon).", "r²SCAN single point, 212 runs: from 5 s (40 atoms, 12 k-points) to 13 s (50 atoms, 16 k-points) on 16 vCPUs (AMD EPYC), summing to 30 min.", "r²SCAN single point, 88 runs: from 9 s (30 atoms, 2×2×2 k-mesh) to 21 s (40 atoms, 2×2×2 k-mesh) on 4 vCPUs (AMD EPYC), summing to 21 min.", "r²SCAN DFPT permittivity and Born charges with their ground state (10 atoms, 48 k-points, further k-points of its own for the field's response): 21 s on 16 vCPUs (AMD EPYC).", "phono3py and FourPhonon, phonon Boltzmann transport with three-phonon scattering and randomly sampled four-phonon processes, after a fit of force constants to given forces (10 atoms, 891 three-phonon q-points): 13 min on 16 vCPUs (AMD EPYC).", "Together these used 13 vCPU-hours."]}}